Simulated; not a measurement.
{"series": "Pairs of a vacancy of O with a defect on a site of Hf in monoclinic HfO2, at the charge -2", "what_changes": "the partner", "about": "These values are gathered from the members' own records, and the series may have further members that aren't given here. A pair of members is compared in the methods that have both. The methods disagree on it if two put it in opposite orders, each by more than any stated margin, and it's otherwise too close to tell if one is within that margin. Signs are counted likewise. A percentage is null where the mean size is within the margin. Agreement between methods doesn't show that they're right.", "quantities": [{"quantity": "the relaxation volume with the Fermi level tied to the valence band's edge, in Å³", "methods_and_checks": ["Plane-wave PAW DFT, from supercells' stresses, with each method on its own lattice. Against measurements, and as a share of their mean size, HSE06 missed the volumes of 12 dopants in Si, Ge, GaAs and diamond by 20% on average, the pressure shifts of 16 levels in Si, Ge, GaAs and InP by 19%, and the traceless dipoles of 6 defects in Si and diamond by 26%, with every clear sign right. Most of those levels' shifts are largely the band's own. No other host was checked, and so no oxide or nitride."], "members": [{"member": "Ba on a site of Hf", "HSE06": 13.7, "DD-r²SCAN": 14.3, "r²SCAN": 13.7}, {"member": "Ca on a site of Hf", "HSE06": 6.1, "DD-r²SCAN": 7.6, "r²SCAN": 7.0}, {"member": "Mg on a site of Hf", "HSE06": 0.1, "DD-r²SCAN": 1.4, "r²SCAN": 0.9}, {"member": "Sr on a site of Hf", "HSE06": 10.2, "DD-r²SCAN": 11.4, "r²SCAN": 10.9}, {"member": "a vacancy of Hf", "HSE06": 4.3, "DD-r²SCAN": 5.6, "r²SCAN": 5.0}], "agreement": {"margin": 0.7, "all methods": {"on_each_member's_sign": {"agree": 4, "disagree": 0, "too_close_to_tell": 1}, "on_each_pair's_order": {"agree": 10, "disagree": 0}}, "DD-r²SCAN against HSE06": {"on_each_member's_sign": {"agree": 4, "disagree": 0, "too_close_to_tell": 1}, "on_each_pair's_order": {"agree": 10, "disagree": 0}, "mean_difference": 1.18, "mean_absolute_difference_as_percent_of_the_mean_size": 17.2, "mean_absolute_difference_in_changes_between_members_as_percent_of_their_mean_size": 5.7}, "r²SCAN against HSE06": {"on_each_member's_sign": {"agree": 4, "disagree": 0, "too_close_to_tell": 1}, "on_each_pair's_order": {"agree": 10, "disagree": 0}, "mean_difference": 0.62, "mean_absolute_difference_as_percent_of_the_mean_size": 9.0, "mean_absolute_difference_in_changes_between_members_as_percent_of_their_mean_size": 5.7}}}]}